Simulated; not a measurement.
{"material": "Pnnm CrB₄(001) on F-43m CdSe(110)", "family": "metals on semiconductors and insulators", "design": {"substrate": "CdSe F-43m", "film": "CrB4", "fit": 1}, "method": "One abrupt interface between two stoichiometric slabs in vacuum, at 0 K, with the film strained to the substrate. Indices are on the axes of each space group's standard setting. Each crystal was relaxed beforehand in r²SCAN+rVV10 in VASP. The learned potential PET-MAD ranked its faces and endings, and with D3 chose the arrangement, and but for magnetic metals and some other magnets set the film's thinning and inner displacements and each slab's far face, which DFT holds as they are. r²SCAN+rVV10 in our DFT code (PAW, 480 eV, dipole correction) relaxed up to 6 Å on each side of the interface, and the same atoms of each slab alone, for up to three pairs of endings. The values are those of the pair with the highest work of separation less the cost of its two cuts, which is the potential's less what the bare slabs gain in DFT. Band edges are those of the unstrained bulk crystals in HSE06, plus any spin–orbit shift from r²SCAN in VASP, lined up by the atoms' potentials in each slab's middle, and followed to the interface along any field there.", "check_against_measurements": {"summary": "The barriers were compared with published measurements on 249 pairs, whatever face was measured and with a pair's two barriers related by its measured gap, and were 0.45 eV off for electrons and 0.53 for holes (root mean square), with the largest misses on wide gaps. Their differences between two substrates under one metal beat predicting none, though for electrons only narrowly without the gaps of over 5 eV, but those between two metals on one substrate didn't: they were 0.44 eV off against 0.38, though 70% of those measured at 0.2 eV or more had the right sign. The works were compared with those of 62 pairs, mostly from liquid drops on ceramics or glass and then raised by 28% (the median by which the solid metals' calculated surface energies exceed their liquids' measured surface tensions), and were 0.76 J/m² too high on average, most of all on nitrides, SiC and diamond, and their differences were worse than predicting none (1.04 against 0.54 J/m²). The dipole is unchecked. Where two metals' barriers were calculated to differ by 0.65 eV or more, the measured difference was typically a third of that, so a ranking of metals is the calculation's, and may not hold in real contacts. The 25 electron barriers that were calculated at 0.6 eV or less, with 1.5 eV or more for holes, were 0.5 eV too low on average. About a fifth of the library was added after this comparison: most of its magnets, ordered alloys and semimetals, every crystal of over 24 atoms, and those with Pr, Nd or a noble gas. Eleven electron barriers with those metals, seven of them Cr's, were then 0.77 eV off, or 0.43 without Cr on BN, which was 2.2 eV too low. Three more were stopped unfinished.", "properties": {"electron barrier": {"bar": "missed, with an error in a change of substrate of 0.63 eV, against a bar of 0.40 and 1.31 for predicting no change", "least_change_taken_as_resolved": "0.65 eV"}, "hole barrier": {"bar": "missed, with an error in a change of substrate of 0.80 eV, against a bar of 0.40 and 1.71 for predicting no change", "least_change_taken_as_resolved": "0.8 eV"}}, "failed": {"a barrier's change between two metals on one substrate": "an error of 0.44 eV, against a bar of 0.40 and 0.38 for predicting no change", "work of separation": "an error in a change of 1.04 J/m², against a bar of 0.45 and 0.54 for predicting no change"}}, "warnings": ["Nothing tests whether the two crystals would react, or whether this interface could be grown. Other faces, endings or oxygen contents can give very different values."], "caution": "Some of these results are doubtful; see the notes after them.", "substrate": {"formula": "CdSe", "space_group": "F-43m", "lattice_lengths_A": [6.111, 6.111, 6.111], "face": "(110)", "cells_in_the_ending": 1, "outer_planes_before_relaxing": "CdSe, CdSe at 2.2 Å", "hse06_gap_eV": 1.39, "r2scan_rvv10_gap_without_spin_orbit_coupling_eV": 1.01, "spin_orbit_coupling_included": true, "bare_ionisation_energy_eV": 6.18, "bare_electron_affinity_eV": 4.79}, "film": {"formula": "CrB4", "space_group": "Pnnm", "lattice_lengths_A": [4.706, 5.452, 2.845], "face": "(001)", "cells_in_the_ending": 1, "outer_planes_before_relaxing": "CrB₄, CrB₄ at 1.4 Å, CrB₄ at 2.8 Å", "note": "The lattice lengths are the unstrained crystal's, and the bare levels the strained film's.", "bare_work_function_eV": 4.74}, "fit": "4 cells of CrB₄(001) on 4 of CdSe(110), with [110] along [1-1-2], in 105.6 Å² and 228 atoms; the film is strained by +4.2% and −1.2% in the plane and −0.3% along its normal", "values": {"electron_barrier_eV": -0.18, "hole_barrier_eV": 1.57, "work_of_separation_J_per_m2": 1.35, "shortest_distance_across_A": 2.08, "interface_dipole_eV": 0.13}, "standard_errors": {"electron_barrier_eV": 0.2, "hole_barrier_eV": 0.2, "interface_dipole_eV": 0.2}, "definitions": {"electron_barrier_eV": "The substrate's conduction edge less the Fermi level.", "hole_barrier_eV": "The Fermi level less the substrate's valence edge.", "work_of_separation_J_per_m2": "The energy to part the interface into two relaxed slabs, with the film still strained.", "shortest_distance_across_A": "The shortest distance between an atom of the substrate and one of the film.", "interface_dipole_eV": "How far joining raises the film's levels against the substrate's, from where a common vacuum level puts them.", "standard_errors": "Rough allowances for tied endings, a field in a slab, charge in r²SCAN's bands or a semimetal's gap on the k-mesh. They aren't statistical, and leave out the method's own error."}, "search": ["the learned potential PET-MAD, with D3's dispersion, relaxed 32 placings, and has a work of separation of 1.31 J/m² for this one", "CdSe ends, before relaxing and in one cell of its face, in CdSe, CdSe at 2.2 Å", "CrB₄ ends, before relaxing and in one cell of its face, in CrB₄, CrB₄ at 1.4 Å, CrB₄ at 2.8 Å"], "other_endings": [], "bonding": "shortest distance across 2.08 Å (B–Se, the film's atom first); contacts within 1.17 times their covalent radii and 0.7 Å of both atoms' shortest: B–Se 3.8 per nm² at 2.08–2.15 Å, B–Cd 3.8 per nm² at 2.38–2.51 Å, Cr–Se 2.8 per nm² at 2.49–2.58 Å, Cr–Cd 4.7 per nm² at 2.64–2.82 Å", "structure": {"cell_A": [[4.321, 6.111, 0.0], [-12.963, 6.111, 0.0], [0.0, 0.0, 46.08]], "symbols": "Cd Se Cd Se Cd Se Cd Se Cd Se Cd Se Cd Se Cd Se Cd Se Cd Se Cd Se Cd Se Cd Se Cd Se Cd Se Cd Se Cd Se Cd Se Cd Se Cd Se Cd Se Cd Se Cd Se Cd Se Cd Se Cd Se Cd Se Cd Se Cd Se Cd Se Cd Se Cd Se Cd Se Cd Se Cd Se Cd Se Cd Se Cd Se Cd Se Cd Se Cd Se Cd Se Cd Se Cd Se Cr B B B B Cr B B B B Cr B B B B Cr B B B B Cr B B B B Cr B B B B Cr B B B B Cr B B B B Cr B B B B Cr B B B B Cr B B B B Cr B B B B Cr B B B B Cr B B B B Cr B B B B Cr B B B B Cr B B B B Cr B B B B Cr B B B B Cr B B B B Cr B B B B Cr B B B B Cr B B B B Cr B B B B Cr B B B B Cr B B B B Cr B B B B Cr B B B B", "substrate_atoms": 88, "positions_from_the_learned_potential_A": [[-8.64, 6.59, 7.72], [-6.48, 7.8, 6.98], [-6.48, 9.18, 9.21], [-8.64, 10.71, 9.38], [-8.64, 6.15, 11.53], [-6.48, 7.68, 11.45], [-6.48, 9.17, 13.64], [-8.64, 10.69, 13.64], [-8.64, 6.11, 15.8], [-6.48, 7.64, 15.8], [-6.48, 9.17, 17.96], [-8.64, 10.69, 17.96], [-8.64, 6.11, 20.12], [-6.48, 7.64, 20.12], [-6.48, 9.17, 22.28], [-8.64, 10.69, 22.28], [-8.62, 6.18, 24.37], [-6.51, 7.73, 24.49], [-6.56, 9.26, 26.7], [-8.64, 10.86, 26.69], [-8.35, 5.66, 28.73], [-6.29, 7.55, 28.69], [-4.32, 6.59, 7.72], [-2.15, 7.8, 6.98], [-6.48, 3.07, 9.21], [-8.64, 4.6, 9.38], [-4.32, 6.15, 11.53], [-2.16, 7.68, 11.45], [-6.48, 3.06, 13.64], [-8.64, 4.58, 13.64], [-4.32, 6.11, 15.8], [-2.16, 7.64, 15.8], [-6.48, 3.06, 17.96], [-8.64, 4.58, 17.96], [-4.32, 6.11, 20.12], [-2.16, 7.64, 20.12], [-6.48, 3.06, 22.28], [-8.64, 4.58, 22.28], [-4.37, 6.24, 24.33], [-2.15, 7.68, 24.53], [-6.46, 3.09, 26.71], [-8.65, 4.53, 26.41], [-3.99, 6.05, 28.6], [-2.35, 8.58, 29.34], [0.0, 0.48, 7.72], [-10.8, 7.8, 6.98], [2.17, 3.07, 9.21], [0.0, 4.6, 9.38], [0.01, 0.04, 11.53], [-10.8, 7.68, 11.45], [2.16, 3.06, 13.64], [-0.0, 4.58, 13.64], [0.0, 0.0, 15.8], [-10.8, 7.64, 15.8], [2.16, 3.06, 17.96], [-0.0, 4.58, 17.96], [0.0, 0.0, 20.12], [-10.8, 7.64, 20.12], [2.16, 3.06, 22.28], [-0.0, 4.58, 22.28], [-12.86, 6.1, 24.42], [-10.78, 7.7, 24.5], [-10.72, 9.2, 26.68], [0.05, 4.54, 26.6], [-8.83, 11.43, 29.26], [-9.82, 7.82, 28.85], [0.0, 6.59, 7.72], [-2.15, 1.69, 6.98], [-2.16, 3.07, 9.21], [-4.32, 4.6, 9.38], [0.01, 6.15, 11.53], [-2.16, 1.57, 11.45], [-2.16, 3.06, 13.64], [-4.32, 4.58, 13.64], [0.0, 6.11, 15.8], [-2.16, 1.53, 15.8], [-2.16, 3.06, 17.96], [-4.32, 4.58, 17.96], [-0.0, 6.11, 20.12], [-2.16, 1.53, 20.12], [-2.16, 3.06, 22.28], [-4.32, 4.58, 22.28], [-0.08, 6.09, 24.42], [-2.16, 1.38, 24.33], [-2.18, 3.15, 26.17], [-4.32, 4.64, 26.45], [-1.25, 4.61, 28.86], [-2.37, 2.17, 28.88], [-1.21, 1.32, 39.08], [1.19, 6.21, 39.0], [0.72, 2.55, 39.0], [-0.31, 5.45, 39.1], [2.22, 3.3, 39.09], [0.95, 4.38, 37.77], [-9.87, 10.29, 37.86], [-1.19, 4.58, 37.86], [-0.55, 2.88, 37.84], [2.46, 5.88, 37.84], [-1.21, 1.33, 36.38], [1.28, 6.14, 36.39], [0.63, 2.63, 36.39], [-0.31, 5.37, 36.38], [2.22, 3.39, 36.38], [0.95, 4.38, 35.0], [-9.85, 10.27, 35.0], [-1.21, 4.6, 34.99], [-0.53, 2.87, 34.99], [2.44, 5.89, 34.99], [-1.2, 1.33, 33.6], [1.28, 6.15, 33.6], [0.61, 2.63, 33.59], [-0.32, 5.37, 33.61], [2.22, 3.38, 33.6], [0.94, 4.39, 32.23], [-9.85, 10.28, 32.16], [-1.2, 4.64, 32.14], [-0.56, 2.9, 32.13], [2.47, 5.89, 32.18], [-1.19, 1.3, 30.86], [1.22, 6.22, 31.01], [0.68, 2.59, 30.94], [-0.3, 5.49, 30.82], [2.19, 3.35, 30.96], [-7.69, 4.38, 39.08], [-5.29, 9.26, 39.0], [-5.76, 5.61, 39.0], [-6.79, 8.51, 39.1], [-4.27, 6.36, 39.09], [-5.53, 7.44, 37.77], [-3.38, 7.24, 37.86], [-7.67, 7.63, 37.86], [-7.03, 5.93, 37.84], [-4.02, 8.94, 37.84], [-7.69, 4.38, 36.38], [-5.2, 9.19, 36.39], [-5.86, 5.68, 36.39], [-6.79, 8.42, 36.38], [-4.26, 6.45, 36.38], [-5.53, 7.44, 35.0], [-3.37, 7.22, 35.0], [-7.69, 7.65, 34.99], [-7.01, 5.93, 34.99], [-4.04, 8.94, 34.99], [-7.69, 4.38, 33.6], [-5.22, 9.19, 33.59], [-5.88, 5.69, 33.6], [-6.82, 8.41, 33.57], [-4.27, 6.43, 33.61], [-5.54, 7.42, 32.23], [-3.4, 7.21, 32.2], [-7.67, 7.65, 32.04], [-7.06, 5.91, 32.12], [-4.01, 8.91, 32.2], [-7.69, 4.26, 30.9], [-5.26, 9.23, 31.02], [-5.79, 5.5, 31.02], [-6.73, 8.4, 30.58], [-4.3, 6.32, 31.01], [-2.29, 5.91, 39.08], [-4.21, 4.68, 39.0], [-0.36, 7.13, 39.0], [-5.71, 3.93, 39.1], [-3.19, 1.78, 39.09], [-4.45, 2.85, 37.77], [-2.3, 2.66, 37.86], [-2.27, 9.16, 37.86], [-1.63, 7.46, 37.84], [-2.94, 4.35, 37.84], [-2.29, 5.91, 36.38], [-4.12, 4.61, 36.39], [-0.45, 7.21, 36.39], [-5.71, 3.84, 36.38], [-3.18, 1.87, 36.38], [-4.45, 2.85, 35.0], [-2.29, 2.63, 35.0], [-2.29, 9.18, 34.99], [-1.61, 7.46, 34.99], [-2.96, 4.36, 34.99], [-2.29, 5.91, 33.62], [-4.1, 4.6, 33.59], [-0.44, 7.21, 33.6], [-5.7, 3.86, 33.61], [-3.17, 1.88, 33.59], [-4.42, 2.86, 32.24], [-2.3, 2.65, 32.13], [-2.24, 9.19, 32.23], [-1.63, 7.49, 32.22], [-2.93, 4.37, 32.12], [-2.27, 6.05, 30.85], [-4.2, 4.63, 30.94], [-0.36, 7.18, 31.08], [-5.68, 3.75, 30.73], [-3.2, 1.86, 30.76], [-8.77, 8.96, 39.08], [-10.69, 7.74, 39.0], [-6.84, 10.19, 39.0], [-12.19, 6.98, 39.1], [-9.67, 4.83, 39.09], [-10.93, 5.91, 37.77], [-8.79, 5.71, 37.86], [4.21, 6.11, 37.86], [-8.11, 10.52, 37.84], [-9.43, 7.41, 37.84], [-8.77, 8.97, 36.38], [-10.6, 7.66, 36.39], [-6.94, 10.26, 36.39], [-12.2, 6.9, 36.38], [-9.66, 4.92, 36.38], [-10.93, 5.91, 35.0], [-8.77, 5.69, 35.0], [4.2, 6.13, 34.99], [-8.09, 10.51, 34.99], [-9.44, 7.41, 34.99], [-8.77, 8.95, 33.58], [-10.58, 7.64, 33.57], [-6.94, 10.26, 33.58], [-12.19, 6.91, 33.59], [-9.66, 4.92, 33.58], [-10.92, 5.9, 32.2], [-8.79, 5.68, 32.11], [4.22, 6.13, 32.18], [-8.09, 10.51, 32.13], [-9.44, 7.41, 32.09], [-8.81, 9.02, 30.83], [-10.66, 7.72, 30.76], [-6.89, 10.18, 30.85], [-12.23, 6.95, 30.84], [-9.65, 4.82, 30.8]], "relaxed_positions_A": [[-8.64, 6.59, 7.72], [-6.48, 7.8, 6.98], [-6.48, 9.18, 9.21], [-8.64, 10.71, 9.38], [-8.64, 6.15, 11.53], [-6.48, 7.68, 11.45], [-6.48, 9.17, 13.64], [-8.64, 10.69, 13.64], [-8.64, 6.11, 15.8], [-6.48, 7.64, 15.8], [-6.48, 9.17, 17.96], [-8.64, 10.69, 17.96], [-8.64, 6.11, 20.12], [-6.48, 7.64, 20.12], [-6.48, 9.17, 22.28], [-8.64, 10.69, 22.28], [-8.62, 6.2, 24.36], [-6.5, 7.73, 24.48], [-6.58, 9.26, 26.69], [-8.66, 10.85, 26.68], [-8.38, 5.6, 28.77], [-6.31, 7.59, 28.69], [-4.32, 6.59, 7.72], [-2.15, 7.8, 6.98], [-6.48, 3.07, 9.21], [-8.64, 4.6, 9.38], [-4.32, 6.15, 11.53], [-2.16, 7.68, 11.45], [-6.48, 3.06, 13.64], [-8.64, 4.58, 13.64], [-4.32, 6.11, 15.8], [-2.16, 7.64, 15.8], [-6.48, 3.06, 17.96], [-8.64, 4.58, 17.96], [-4.32, 6.11, 20.12], [-2.16, 7.64, 20.12], [-6.48, 3.06, 22.28], [-8.64, 4.58, 22.28], [-4.35, 6.24, 24.35], [-2.13, 7.7, 24.53], [-6.44, 3.21, 26.65], [-8.68, 4.55, 26.37], [-3.97, 6.18, 28.67], [-2.37, 8.7, 29.27], [0.0, 0.48, 7.72], [-10.8, 7.8, 6.98], [2.17, 3.07, 9.21], [0.0, 4.6, 9.38], [0.01, 0.04, 11.53], [-10.8, 7.68, 11.45], [2.16, 3.06, 13.64], [0.0, 4.58, 13.64], [0.0, 0.0, 15.8], [-10.8, 7.64, 15.8], [2.16, 3.06, 17.96], [0.0, 4.58, 17.96], [0.0, 0.0, 20.12], [-10.8, 7.64, 20.12], [2.16, 3.06, 22.28], [0.0, 4.58, 22.28], [-12.87, 6.1, 24.44], [-10.79, 7.7, 24.48], [-10.7, 9.15, 26.7], [0.06, 4.49, 26.58], [-8.91, 11.32, 29.32], [-9.84, 7.77, 28.84], [0.0, 6.59, 7.72], [-2.15, 1.69, 6.98], [-2.16, 3.07, 9.21], [-4.32, 4.6, 9.38], [0.01, 6.15, 11.53], [-2.16, 1.57, 11.45], [-2.16, 3.06, 13.64], [-4.32, 4.58, 13.64], [0.0, 6.11, 15.8], [-2.16, 1.53, 15.8], [-2.16, 3.06, 17.96], [-4.32, 4.58, 17.96], [0.0, 6.11, 20.12], [-2.16, 1.53, 20.12], [-2.16, 3.06, 22.28], [-4.32, 4.58, 22.28], [-0.07, 6.08, 24.46], [-2.17, 1.39, 24.32], [-2.17, 3.12, 26.21], [-4.25, 4.7, 26.5], [-1.26, 4.61, 28.86], [-2.34, 2.12, 28.87], [-1.21, 1.28, 39.12], [1.19, 6.16, 39.04], [0.72, 2.51, 39.04], [-0.31, 5.41, 39.13], [2.21, 3.26, 39.13], [0.95, 4.34, 37.81], [-9.87, 10.25, 37.9], [-1.19, 4.53, 37.9], [-0.55, 2.83, 37.88], [2.46, 5.84, 37.88], [-1.21, 1.28, 36.41], [1.28, 6.09, 36.43], [0.62, 2.58, 36.43], [-0.31, 5.33, 36.42], [2.22, 3.35, 36.42], [0.95, 4.34, 35.03], [-9.85, 10.23, 35.03], [-1.21, 4.56, 35.03], [-0.53, 2.83, 35.03], [2.44, 5.84, 35.03], [-1.21, 1.29, 33.64], [1.29, 6.09, 33.63], [0.61, 2.59, 33.61], [-0.32, 5.32, 33.62], [2.22, 3.34, 33.62], [0.94, 4.35, 32.18], [-9.82, 10.26, 32.2], [-1.23, 4.56, 32.15], [-0.57, 2.84, 32.15], [2.49, 5.85, 32.21], [-1.21, 1.24, 30.9], [1.24, 6.18, 31.02], [0.73, 2.54, 31.0], [-0.31, 5.46, 30.87], [2.23, 3.35, 30.93], [-7.69, 4.34, 39.12], [-5.29, 9.22, 39.04], [-5.76, 5.56, 39.04], [-6.79, 8.47, 39.13], [-4.27, 6.32, 39.13], [-5.53, 7.39, 37.81], [-3.38, 7.2, 37.9], [-7.67, 7.59, 37.9], [-7.03, 5.89, 37.88], [-4.03, 8.89, 37.88], [-7.69, 4.34, 36.41], [-5.2, 9.15, 36.43], [-5.86, 5.64, 36.43], [-6.8, 8.38, 36.42], [-4.26, 6.41, 36.42], [-5.53, 7.39, 35.03], [-3.37, 7.17, 35.03], [-7.69, 7.61, 35.03], [-7.02, 5.89, 35.03], [-4.04, 8.9, 35.03], [-7.69, 4.34, 33.64], [-5.21, 9.14, 33.61], [-5.89, 5.65, 33.62], [-6.81, 8.37, 33.58], [-4.27, 6.39, 33.63], [-5.54, 7.38, 32.22], [-3.36, 7.21, 32.23], [-7.69, 7.6, 32.05], [-7.07, 5.87, 32.15], [-4.02, 8.88, 32.22], [-7.72, 4.23, 30.94], [-5.28, 9.19, 31.03], [-5.78, 5.47, 31.04], [-6.76, 8.39, 30.63], [-4.28, 6.23, 31.08], [-2.29, 5.86, 39.12], [-4.21, 4.64, 39.04], [-0.36, 7.09, 39.04], [-5.71, 3.88, 39.13], [-3.19, 1.73, 39.13], [-4.45, 2.81, 37.81], [-2.3, 2.61, 37.9], [-2.27, 9.12, 37.9], [-1.63, 7.42, 37.88], [-2.95, 4.31, 37.88], [-2.29, 5.87, 36.41], [-4.12, 4.56, 36.43], [-0.46, 7.17, 36.43], [-5.72, 3.8, 36.42], [-3.18, 1.82, 36.42], [-4.45, 2.81, 35.03], [-2.29, 2.59, 35.03], [-2.29, 9.14, 35.03], [-1.61, 7.41, 35.03], [-2.96, 4.32, 35.03], [-2.29, 5.86, 33.63], [-4.1, 4.54, 33.62], [-0.45, 7.17, 33.62], [-5.71, 3.81, 33.62], [-3.17, 1.83, 33.61], [-4.44, 2.81, 32.24], [-2.3, 2.6, 32.15], [-2.27, 9.13, 32.24], [-1.63, 7.44, 32.23], [-2.96, 4.34, 32.13], [-2.25, 5.98, 30.88], [-4.25, 4.57, 30.93], [-0.36, 7.15, 31.02], [-5.72, 3.73, 30.73], [-3.18, 1.81, 30.74], [-8.77, 8.92, 39.12], [-10.69, 7.69, 39.04], [-6.84, 10.15, 39.04], [-12.19, 6.94, 39.13], [-9.67, 4.79, 39.13], [-10.93, 5.86, 37.81], [-8.79, 5.67, 37.9], [4.21, 6.06, 37.9], [-8.11, 10.47, 37.88], [-9.43, 7.37, 37.88], [-8.77, 8.92, 36.41], [-10.6, 7.62, 36.43], [-6.94, 10.22, 36.43], [-12.2, 6.85, 36.42], [-9.66, 4.88, 36.42], [-10.93, 5.86, 35.03], [-8.77, 5.65, 35.03], [4.19, 6.08, 35.03], [-8.1, 10.47, 35.03], [-9.45, 7.37, 35.03], [-8.77, 8.92, 33.62], [-10.57, 7.59, 33.58], [-6.94, 10.23, 33.61], [-12.18, 6.86, 33.6], [-9.66, 4.88, 33.6], [-10.93, 5.85, 32.18], [-8.79, 5.65, 32.12], [4.21, 6.08, 32.2], [-8.09, 10.46, 32.17], [-9.44, 7.37, 32.1], [-8.8, 8.99, 30.87], [-10.65, 7.69, 30.76], [-6.94, 10.15, 30.83], [-12.23, 6.93, 30.82], [-9.65, 4.78, 30.77]], "largest_force_eV_per_A": 0.046}, "notes_on_the_results": {"known_limit": "The crystals have begun to react or mix, which the values include, where atoms have lost at least half of their shortest bonds to their own crystal and are bonded to the other: 1 Cd of CdSe (from Se to B). Against measurements of liquid metals on crystals with a gap, this method's works of separation did worse than predicting no change. They are those of ideal, clean faces, and can be many times the measured ones, above all on diamond, SiC and nitrides. Our DFT code often warns that a k-mesh, which is shifted off Γ, lacks the crystal's symmetry. For 107 bulk crystals with that warning, the HSE06 gaps were within 0.1 eV of VASP's. Its effect on the slabs is untested.", "warnings": ["The Fermi level has reached r²SCAN's own conduction band, whose carriers hold it back, so the barriers are less sure. The edges are read just behind the relaxed atoms.", "A negative barrier's size isn't reliable, since the edges were corrected after the charge had settled, and the k-mesh misses the band's extremum. It means that there is little or no barrier, and that the other is about the gap.", "The joined cell has rearranged, moving an atom of Cd in CdSe by 2.0 Å, and another search could end elsewhere."]}, "run_times": ["structure search with the learned potential PET-MAD and D3 (228 atoms): 579 s on 16 vCPUs (AMD EPYC).", "r²SCAN+rVV10 potentials and edges of a bulk crystal in our DFT code (2 atoms): 6 s on 16 vCPUs (Intel Xeon).", "HSE06 band edges of a bulk crystal in our DFT code (2 atoms): 11 s on 16 vCPUs (Intel Xeon).", "r²SCAN+rVV10 relaxation of a slab in our DFT code, 3 runs (88 to 228 atoms): 99 to 1,656 s each on 16 vCPUs (AMD EPYC, Intel Xeon).", "r²SCAN+rVV10 single point of a slab in our DFT code, 3 runs (88 to 228 atoms): 59 to 402 s each on 16 vCPUs (AMD EPYC)."]}